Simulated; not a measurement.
{"property": "ideal tensile strength", "host": "TiAl3", "host_structure": "D0₂₂", "load": "tension along [0 0 1]", "series": ["Ideal strengths of D0₂₂ TiAl3", "The ideal strength of D0₂₂ crystals in tension along [0 0 1]"], "definition": "The crystal is stretched along [0 0 1], which is z, with its atoms and the other five stresses relaxed. The x axis is along [1 0 0]. The ideal strength is the first peak of the true stress against the engineering strain, along a path that keeps the cell's periodicity and the symmetry that the load leaves. It is an upper bound for a crystal with no defects, and real ones usually fail far below it.", "method": "r²SCAN, PBEsol and RPBE each relaxed the crystal and followed its own path, in VASP 6.6.1 (a patched build), in a cell of 4 atoms with 3,087 k-points and Methfessel–Paxton smearing of 0.2 eV. All values are from plane waves to 600 eV and the PAW datasets Ti_sv_GW and Al. Stresses were corrected for the basis's Pulay stress. An optimiser of ours relaxed whatever the load's symmetry leaves free, until what was left should change the stress by about 1% or 0.02 GPa, though a point, even the peak, can be some 6% high where the crystal is about to give way. The highest point was then nudged, within that symmetry, and relaxed again more tightly. A fall of under 2% or 0.12 GPa isn't counted as a peak. The peak is the highest calculated point, so its strain can be off by half a step, and its stress can be about 2% low. The runs had no spin, and at the highest stress a start from parallel moments found no lower state. r²SCAN's path was tested near its highest stress, and further back if it was unstable there. The test took the phonons by finite displacements (Phonopy), at the 8 wavevectors of a supercell of 32 atoms with 128 k-points, and long waves in every direction from the elastic constants under that stress. It misses instabilities at other wavevectors, and any that has healed by that strain. Wavevectors are in the conventional cell's reciprocal vectors. A long wave's stiffness isn't given where a phonon at Γ is imaginary. There is no spin–orbit coupling, zero-point motion or temperature.", "known_errors": "On the cases calculated so far, the main method missed its check against published measurements, most of them taken from abstracts or at second hand: the limit in tension should be at least the strength of the best whiskers, nanowires and sheets, and was 2.4 times that at the median of 31 axes. But it was over 10% below in 5, mostly fcc metals along [1 1 0], whose measurements are themselves doubtful. Over all, the order was right in 84% of the pairs whose measurements differ by over 30%. In a sample of cases, a finer k-mesh with less smearing moved most peaks by under 1%, but several metals' by up to 7%. Where a curve pauses, the mesh can also decide whether that pause counts as the first peak, and so change the value severalfold. Single points in a second code, our DFT code, on the same structures gave most peak stresses within 2%, and all over 1 GPa within 6%. A metal's first slope is less certain than its peak. ", "peak_stress_GPa": {"r2SCAN": 27.6, "PBEsol": 26.7, "RPBE": 23.6}, "agreement": "The methods span 4 GPa, or 15% of their mean size.", "strain_at_the_peak_percent": {"r2SCAN": 27.5, "PBEsol": 27.5, "RPBE": 27.5}, "how_the_path_ends": {"r2SCAN, PBEsol and RPBE": "The stress passes through a smooth peak."}, "earlier_instability": "In r²SCAN the path becomes unstable at about 20.2% strain and 26.2 GPa, which is 95% of its highest stress, by a soft phonon at q = (0.5, 0.5, 0). Beyond that the crystal would leave this path. It may fail there, or turn into a less symmetric form that carries more, which wasn't followed.", "peak_stress_over_modulus_under_this_load_r2SCAN": 0.124, "unstrained_crystal": {"space_group": "I4/mmm (139)", "conventional_cell_to_which_the_indices_refer": {"r2SCAN": {"a_ang": 3.821, "c_ang": 8.559}, "PBEsol": {"a_ang": 3.817, "c_ang": 8.558}, "RPBE": {"a_ang": 3.872, "c_ang": 8.676}}, "modulus_under_this_load_from_the_elastic_constants_r2SCAN_GPa": 222, "the_same_from_a_parabola_through_the_path's_first_three_points_r2SCAN_GPa": 222, "structure_r2SCAN": {"cell_ang": [[-1.911, 1.911, 4.28], [1.911, -1.911, 4.28], [1.911, 1.911, -4.28]], "atoms_ang": ["Ti 0.000 0.000 0.000", "Al 0.000 0.000 4.280", "Al 0.000 1.911 2.140", "Al 1.911 0.000 2.140"]}}, "path_r2SCAN": {"columns": ["strain_percent", "stress_GPa", "energy_meV_per_atom", "volume_change_percent", "strain_along_x_percent", "strain_along_y_percent", "the_Ti–Al_bond_that_stretches_most_ang"], "rows": ["0.0 | 0.01 | 0.0 | 0.0 | 0.0 | 0.0 | 2.869", "1.0 | 2.19 | 1.1 | 0.7 | -0.2 | -0.2 | 2.883", "2.5 | 5.35 | 6.6 | 1.8 | -0.4 | -0.4 | 2.904", "5.0 | 10.2 | 25.5 | 3.7 | -0.6 | -0.6 | 2.942", "7.5 | 14.4 | 55.2 | 5.7 | -0.8 | -0.8 | 2.98", "10.0 | 17.9 | 93.9 | 7.8 | -1.0 | -1.0 | 3.02", "12.5 | 20.8 | 140.2 | 9.9 | -1.2 | -1.2 | 3.06", "15.0 | 23.1 | 192.6 | 12.1 | -1.3 | -1.3 | 3.101", "17.5 | 24.9 | 249.7 | 14.4 | -1.3 | -1.3 | 3.143", "20.0 | 26.2 | 310.4 | 16.7 | -1.4 | -1.4 | 3.185", "22.5 | 27.0 | 373.7 | 19.0 | -1.4 | -1.4 | 3.228", "25.0 | 27.5 | 438.4 | 21.4 | -1.5 | -1.5 | 3.271", "27.5 | 27.6 | 503.7 | 23.7 | -1.5 | -1.5 | 3.314", "30.0 | 27.4 | 568.9 | 26.1 | -1.5 | -1.5 | 3.358", "32.5 | 26.8 | 633.1 | 28.4 | -1.6 | -1.6 | 3.402"]}, "tests_of_stability_r2SCAN": {"columns": ["strain_percent", "lowest_phonon", "stiffness_of_the_softest_long_wave_GPa"], "rows": ["15.0 | 2.09 THz at q = (0.5, 0.5, 0) | 19.6", "20.0 | 0.39 THz at q = (0.5, 0.5, 0) | 1.8", "22.5 | 1.83i THz at Γ | –"]}, "path_PBEsol_strain_percent_and_stress_GPa": "0.0 -0.02; 1.0 2.07; 2.5 5.09; 5.0 9.72; 7.5 13.7; 10.0 17.1; 12.5 19.8; 15.0 22.1; 17.5 23.8; 20.0 25.1; 22.5 25.9; 25.0 26.5; 27.5 26.7; 30.0 26.6; 32.5 26.1", "path_RPBE_strain_percent_and_stress_GPa": "0.0 -0.01; 1.0 1.89; 2.5 4.63; 5.0 8.8; 7.5 12.4; 10.0 15.4; 12.5 17.8; 15.0 19.8; 17.5 21.3; 20.0 22.3; 22.5 23.1; 25.0 23.5; 27.5 23.6; 30.0 23.4; 32.5 22.8", "at_the_highest_stress_r2SCAN": {"space_group": "I4/mmm (139)", "stresses_xx_yy_zz_yz_xz_xy_GPa_tension_positive": [-0.01, -0.01, 27.6, 0.0, 0.0, 0.0], "bonds_in_the_cell_with_their_lengths_unstrained_and_here_ang": ["8 Ti–Al: 2.87 to 3.31", "8 Al–Al: 2.87 to 3.31", "4 Ti–Al: 2.70 to 2.66", "4 Al–Al: 2.70 to 2.66"], "structure": {"cell_ang": [[-1.882, 1.882, 5.457], [1.882, -1.882, 5.457], [1.882, 1.882, -5.457]], "atoms_ang": ["Ti 0.000 0.000 0.000", "Al 0.000 0.000 5.457", "Al 0.000 1.882 2.728", "Al 1.882 0.000 2.728"]}}, "run_times": ["r²SCAN relaxation of the crystal, in VASP (4 atoms): 1,099 s on 16 vCPUs (AMD EPYC).", "r²SCAN relaxations along the path, in VASP, 2 runs (4 atoms): 445 to 1,290 s each on 16 vCPUs (AMD EPYC).", "r²SCAN single point at the peak, and a trial of moments, in VASP (4 atoms): 710 s on 16 vCPUs (AMD EPYC).", "r²SCAN phonons and stiffness of the unstrained crystal, in VASP (32 atoms): 3,441 s on 32 vCPUs (AMD EPYC).", "r²SCAN phonons and stiffness of the strained crystal, in VASP, 3 runs (32 atoms): 3,446 to 4,537 s each on 32 vCPUs (AMD EPYC).", "PBEsol relaxation of the crystal, in VASP (4 atoms): 74 s on 16 vCPUs (AMD EPYC).", "PBEsol relaxations along the path, in VASP (4 atoms): 605 s on 16 vCPUs (AMD EPYC).", "RPBE relaxation of the crystal, in VASP (4 atoms): 87 s on 16 vCPUs (AMD EPYC).", "RPBE relaxations along the path, in VASP (4 atoms): 539 s on 16 vCPUs (AMD EPYC)."]}